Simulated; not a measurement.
{"reaction": "WBr5 + HCl → WBr4Cl + HBr", "what": "Protolysis in the gas: the Cl of HCl takes the place of Br on W, and that leaves with its H.", "about": "One reaction of two uncharged molecules in the gas. The first is a precursor for atomic layer or chemical vapour deposition, a fragment of one or the product of its earlier exchanges, and the other a co-reactant, etchant, by-product or radical that it may meet. Such reactions run where doses overlap, and are only analogues of those on a surface. The reaction was listed by rule, so the same pair may react faster in another way, and its molecules may never have been made. Each is taken as a monomer, though some, such as BH3 and many of Al's, dimerise. Formulas show which atoms are joined, and no multiple bonds.", "method": {"program": "PySCF 2.15.1, in Gaussian basis sets with density fitting. Elements beyond Kr have scalar-relativistic core potentials, and lighter ones no relativity.", "search": "The learned potential OrbMol-v2 searched each molecule's shapes, conformers and spins. It sought the path from random guesses with the bonds half made, and by drawing the free molecules together, and followed each saddle down on both sides. Isomers of one complex are taken to interconvert freely.", "structures": "The lowest few forms of each molecule and the lowest path's saddles were relaxed in ωB97X-D3(BJ), in def2-TZVP with def2-SVP on C and H. So were that path's intermediates, and the reactants' complex and the deepest one where the potential binds them by over 34 kJ/mol, in one whole spin. That functional also gave the harmonic vibrations (by finite differences), the dipoles, the Mayer bond orders and the Hirshfeld charges, whose free atoms are spherical, spin-restricted Hartree–Fock ones.", "energies": "Single points on those structures in def2-TZVPD, with no counterpoise correction. ωB97M-V is the main method, and each molecule has the spin that is lowest in it. Open shells are unrestricted, and so is a singlet saddle, pair's complex or molecule with a partly filled d shell, where ωB97X-D3(BJ) finds that lower. Those states were tested for stability only in that functional, from which the others start. The d⁰ molecules of Cr, Ru and Os were tested too, unless a doubt says otherwise, but are taken as open shells only where all four functionals prefer that by 8 kJ/mol or more, since exact exchange favours it. Other singlet molecules are restricted and untested. r²SCAN has no exact exchange, and usually puts barriers too low. Spin–orbit coupling is left out, but for the levels of free O, OH and halogen atoms, which are from separate first-order PBE0 runs in our DFT code.", "CCSD(T)": "On restricted Hartree–Fock orbitals with a frozen core, in def2-TZVPP, plus MP2's change on going to def2-QZVPP. It isn't extrapolated to a complete basis. Transition metals' outer s and p shells, and the d shells of Ga to Br and In to I, are correlated in these valence bases with no counterpoise correction, which overbinds their saddles and complexes (by up to 26 kJ/mol, or 39%, in a few tests in MP2).", "thermal_terms": "Ideal gases at 1 bar, of rigid rotors with unscaled harmonic vibrations, each in one conformer. The entropy of modes under about 100 cm⁻¹ is damped by Grimme's formula. All the methods share these terms."}, "known_errors": ["Against measurements on small molecules, ωB97M-V missed three of our five marks. Its reaction enthalpies are off by 7 kJ/mol on average (8%) in 27 cases with no transition metal, which passed, and by 20 (24%) in 14 with one, which missed. Its 16 rates of abstraction are off threefold on average, which passed. Its 12 other rates are off twentyfold, and their changes between like cases by 106%, which missed. The worst are its only two of transition metals: Ti(NMe2)4 with NH3 is ten million times too slow, for no known reason, and Fe(CO)4 with H2, which changes spin, 20,000 times too fast. Its 20 activation energies are off by 7 kJ/mol (42%), which missed. In that order CCSD(T), which lacks that Ti case, is off by 6%, 16%, elevenfold, eightfold and 21%. Four more cases have no calculated rate. Nearly all the rates are of silanes and germanes, and none is of Mo, W, Ru, Rh or Ir, nor of an exchange between centres, a silylation, an addition to an oxo or a transfer of O.", "In 47 random cases with a rate, most of them small, a separate search from other random starts gave one over ten times higher in 1 (2%), by 300,000 times, and over ten times lower in 2.", "DFT refines only the potential's lowest saddle for a stage, unless that fails. "], "molecules": {"WBr5": {"spin": "doublet", "reacting_bonds": ["W–Br 2.39 Å, order 1.20"], "charges_e": ["W +0.39"], "dipole_D": 1.19, "symmetry_number": 2}, "HCl": {"spin": "singlet", "reacting_bonds": ["H–Cl 1.28 Å, order 0.99"], "dipole_D": 1.26, "symmetry_number": 1}, "WBr4Cl": {"spin": "doublet", "reacting_bonds": ["W–Cl 2.21 Å, order 1.25"], "charges_e": ["W +0.41"], "dipole_D": 0.7, "symmetry_number": 2}, "HBr": {"spin": "singlet", "reacting_bonds": ["H–Br 1.42 Å, order 0.99"], "dipole_D": 0.95, "symmetry_number": 1}}, "reaction_enthalpy_at_298_K_kJ_mol": {"ωB97M-V": -1.4, "PW6B95-D3(BJ)": 2.1, "PBE0-D3(BJ)": 1.7, "r²SCAN-D4": -1.4, "CCSD(T)": 4.0, "range": "5.4 kJ/mol, of values near zero", "signs": "too near zero to tell"}, "of_which_zero_point_kJ_mol": -0.5, "reaction_entropy_at_298_K_J_mol_K": 2.7, "ωB97M-V_reaction_free_energy_at_1_bar_kJ_mol": {"100 °C": -2.5, "200 °C": -3.0, "300 °C": -3.5, "400 °C": -4.0}, "paths": [{"whole_spin": "doublet", "tries": 64, "path": "The lowest found, which DFT didn't confirm whole, so it has no rate. A lower one may exist.", "stages": [{"no_way_in": "The potential has a fall into the products' complex, but in ωB97X-D3(BJ) that starts 198 kJ/mol above the free reactants in their lowest states, so it says nothing of their barrier."}]}], "doubts": ["An open 5d shell has strong spin–orbit coupling, which is left out, and can move these energies by tens of kJ/mol."], "run_times": ["search over shapes, conformers and spins, with the learned potential OrbMol-v2, 4 runs (2 to 6 atoms): 10 to 19 s each on 4 vCPUs (AMD EPYC, Intel Xeon).", "ωB97X-D3(BJ) relaxations and vibrations, and single points in four functionals, in PySCF, 2 runs (6 atoms): 6,955 to 8,581 s each on 16 vCPUs (AMD EPYC).", "ωB97X-D3(BJ) relaxations and vibrations, and single points in four functionals, in PySCF, 2 runs (2 atoms): 8 to 10 s each on 4 vCPUs (AMD EPYC).", "search for a reaction's path, with the learned potential OrbMol-v2 (8 atoms): 95 s on 16 vCPUs (AMD EPYC).", "ωB97X-D3(BJ) single points along a path, in PySCF (8 atoms): 2,204 s on 16 vCPUs (AMD EPYC).", "CCSD(T) in a triple-zeta basis, and MP2 in that and a quadruple-zeta one, in PySCF, 2 runs (6 atoms): 7,500 to 10,660 s each on 32 vCPUs (AMD EPYC, Intel Xeon).", "CCSD(T) in a triple-zeta basis, and MP2 in that and a quadruple-zeta one, in PySCF, 2 runs (2 atoms): 4 to 6 s each on 4 vCPUs (AMD EPYC)."]}